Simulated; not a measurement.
{"film": "amorphous InGaZnO₄ (cooled at 3 K/ps)", "defect": "one Cl in place of an O", "series": "Cl atoms in place of O in amorphous InGaZnO₄ (cooled at 3 K/ps), from site to site", "method": "Plane-wave PAW DFT in our DFT code, at the one k-point (¼, ¼, ¼) and at the film's own fixed lattice. r²SCAN found the structures, with the middle of a smooth cutoff at 330 eV in the searches and then at 540 eV. HSE06, DD-PBE0 and HISS are single points at those structures, at 510 eV. DD-PBE0 has 1/ε∞ = 0.275 of exact exchange, by the film's calculated ε∞, and HISS is a double range-separated hybrid. An even number of electrons was relaxed without spin, and then tested for a lower magnetic state in r²SCAN, but not in the hybrids. \"HSE06, relaxed\" is no single point, but has each structure converged again in HSE06. At each charge DFT relaxed starting structures about the site. Where a first round of those gave a form of the wanted sort, with an even number of electrons, a learned potential proposed more. The lowest form of that sort was taken, which needn't be the lowest in the cell. Where hops were searched, it then settled, step by step, into any lower minimum that it reaches with its charge kept, either over less than 0.2 eV or, if that minimum is no hop away, by a way no higher than its lowest hop. The film wasn't annealed about it. At +1 it's the ion Cl⁻ at the chosen O's site, or within 2.5 Å of it. At −1, r²SCAN searched for a form that traps two further electrons on metals, of which one lies within 4.2 Å of that site or of the ion. Where there is none, or the level (+1/−1) lies over the conduction edge, it's a shallow donor as far as this search shows, and any such trap is at most metastable. Its starts had the ion at or beside its site, so that form and level are for an ion that has had no time to diffuse away. Parting into a neutral vacancy and a distant ion is often lower, and is estimated apart, where both were calculated. That adds the vacancy's formation energy to that of the added ion that is its cell's lowest in r²SCAN, with no interaction or barrier. Charge 0 wasn't searched, since all three traps of one electron that we tested gave it to the band in a larger cell. A hop moves the defect by over 1.5 Å, or changes which anions are bonded to each other. It keeps its charge all the way, and in r²SCAN has a barrier back of at least 0.15 eV. Ways on which the charge leaves for a band weren't aimed at, and don't count. A move of under 2.5 Å counts only if the ion both loses a metal and gains one. Changing places with an O was hardly searched. A hop may only cross the void that it's in, and leaving that can take several times as much, so the lowest doesn't show how mobile it is. Its hops were aimed at places between the film's atoms. Most leave its own site vacant, though an O may move in. Those by way of a second vacancy, which may be far lower, weren't searched. A hop's barrier is r²SCAN's highest saddle over the start, with no zero-point energy or correction for images. Where it has several, those within 0.1 eV of that one were tested too, and some lower ones, as where its prefactor is large. Its rate adds the waiting time over any of them that lengthens the wait by a quarter or more in some method. An untested one may still be the slowest. A rate is along that one way, and counts no time in any minimum but the start. A hop's end may fall further. A single hop may be undone, so these aren't the activation energies of diffusion. Climbing-image nudged elastic bands (NEBs) ran towards the likeliest neighbouring minima. A saddle was sought at each hump, and any that converged was relaxed down both sides, until saddles, or NEBs with no hump, joined the two ends, or a few rounds had run. The lowest hops found are given, with each sort of end in turn. Rates are from harmonic transition-state theory with quantum modes and no thermal expansion, times Skodje and Truhlar's tunnelling factor for a parabolic barrier. A prefactor is one saddle's rate divided by exp(−barrier/kT), so it includes the zero-point energy, which the barrier leaves out. Every method's rate has r²SCAN's prefactor, in which any other mode within 15 cm⁻¹ of zero counts as 15. The modes are the whole cell's, at the lower cutoff. Structures and charges are r²SCAN's. A way that was still unjoined after a few rounds of NEBs was dropped, unless those put it under every joined hop, in which case more were run. In, Ga and Zn count as bonded to O, F or N within 2.65, 2.35 and 2.5 Å, and to Cl within 0.35 more. Two anions are bonded within 2.1 Å, or 2.3 with Cl. A metal's count of O leaves out an added O₂. Its bond to O is broken or made if it passes that length by 0.15 Å on both sides.", "film's_making": "The film is modelled by 8 cubic, periodic and stoichiometric cells of 168 atoms, with no surface and no hydrogen of their own. A learned potential cooled each from a melt, at 3 K/ps from 1,900 to 700 K, at no pressure. r²SCAN relaxed the cells to zero pressure, though a cube keeps a shear stress of about 1 GPa, and aged them: it put a vacancy (neutral, and +2) or a proton at each O, or a hydride beside each metal atom, relaxed, undid that and relaxed again, and kept any form that was over 0.04 eV lower with no O–O or metal–metal bond. A wider search can still find lower ones. A sputtered or ALD film isn't made so, and its structure may differ.", "known_errors": "At 14 sites of seven such defects in two compositions, r²SCAN's search was repeated with about twice the starts and paths. Two, of F and Cl in an O's place, found lower starts and hadn't ended. Of the others' 14 lowest barriers, eight stayed within 0.05 eV, and six fell, by 3 to 23%, so a lower hop is often missed. Converged again in cells four times as large, in r²SCAN at the lower cutoff, 13 barriers moved by 0.06 eV (root mean square; 4% of their mean), and one of them by about 20%. Another, which moves 26 atoms, didn't converge there. At the same structures, 94 r²SCAN barriers, none of them O₂'s, differed in VASP by 0.05 eV (root mean square; 4% of their mean), and the oxide ion's by 9%. Against the RPA at the same structures, 131 barriers of F, Cl, N₂ and the oxide ion differed by 8% in r²SCAN, 4% in HSE06, 5% in DD-PBE0 and 14% in HISS (root mean squares, over their mean of 1.3 eV). These defects' prefactors weren't tested, and nor was the harmonic approximation.", "lab_check": "We know of no measured barrier or rate that is surely this defect's, so these values are unchecked.", "cell": {"atoms": "In24 Ga24 Zn24 O96", "side_Å": 12.85, "film's_density_g/cm³": 5.88}, "site": "cell 3, site 72 (InGaZn2), an O that was chosen at random, apart from its cell's others", "charges": [{"charge": "+1", "start": {"it_is": "a chloride ion", "its_anions": [{"atom": "Cl", "its_metals_(and_how_many_O_each_has)": "Ga at 2.31 Å (3 O), Zn at 2.34 Å (3 O), In at 2.73 Å (4 O)", "Bader_charge_e": -0.62}]}, "search": "18 relaxations at neighbouring places, 12 NEBs and 3 saddles, some of which may be the same", "hops": [{"hop": "Cl moves to another place", "its_move_Å": 4.19, "its_metals": {"kept": "none", "lost": "InGaZn", "gained": "GaZn"}, "from_its_site_at_the_start_and_the_end_Å": [0.3, 4.0], "an_O_ends_within_1_Å_of_where_it_was": false, "saddles_on_the_way": 1, "film's_change": {"furthest_move": "Cl by 4.19 Å", "move_over_0.5_Å": "1 Cl, 8 O, 1 In and 1 Ga", "bonds_broken": "3 In–O and 1 Zn–O", "bonds_made": "3 In–O, 2 Ga–O and 1 Zn–O"}, "saddle": {"its_unstable_mode_moves_most": "Cl", "its_anions": [{"atom": "Cl", "its_metals_(and_how_many_O_each_has)": "Zn at 2.42 Å (3 O), Zn at 2.49 Å (3 O), Ga at 2.55 Å (4 O), In at 2.97 Å (4 O)", "Bader_charge_e": -0.67}], "atoms_within_3.5_Å_of_the_moving_Cl_xyz": "Cl 0.00 0.00 0.00; Zn 0.52 0.96 2.16; Zn -0.78 -0.56 -2.30; Ga 1.29 -2.19 -0.16; O -1.62 0.49 2.17; O -0.91 2.61 -0.11; O 0.25 -2.19 -1.70; O 2.73 -1.09 -0.23; In -1.37 -1.70 2.03; O 0.43 -2.61 1.44; Ga -2.27 1.83 0.81; Ga 0.24 2.71 -1.64; O -0.38 1.28 -2.93", "imaginary_wavenumber_cm⁻¹": 57}, "end": {"it_is": "a chloride ion", "its_anions": [{"atom": "Cl", "its_metals_(and_how_many_O_each_has)": "Ga at 2.36 Å (5 O), Zn at 2.62 Å (4 O)", "Bader_charge_e": -0.68}]}, "end_over_the_start_eV": {"r²SCAN": 1.31, "HSE06": 1.46, "DD-PBE0": 1.5, "HISS": 1.74, "HSE06, relaxed": 1.46}, "barrier_eV": {"r²SCAN": 1.99, "HSE06": 2.06, "DD-PBE0": 2.1, "HISS": 2.32, "HSE06, relaxed": 2.06}, "barrier's_range_across_methods": {"eV": 0.34, "percent_of_their_mean": 16}, "zero-point_change_eV": -0.05, "rates": {"100 °C": {"prefactor_THz": 30.0, "log10_of_the_rate_per_second": {"r²SCAN": -13.4, "HSE06": -14.4, "DD-PBE0": -14.9, "HISS": -17.9, "HSE06, relaxed": -14.4}, "range_in_decades": 4.5}, "250 °C": {"prefactor_THz": 25.0, "log10_of_the_rate_per_second": {"r²SCAN": -5.8, "HSE06": -6.5, "DD-PBE0": -6.8, "HISS": -9.0, "HSE06, relaxed": -6.5}, "range_in_decades": 3.2}, "400 °C": {"prefactor_THz": 23.0, "log10_of_the_rate_per_second": {"r²SCAN": -1.5, "HSE06": -2.1, "DD-PBE0": -2.4, "HISS": -4.0, "HSE06, relaxed": -2.1}, "range_in_decades": 2.5}}}], "barriers_of_the_other_hops_that_were_found,_in_r²SCAN_at_the_lower_cutoff_eV": [2.92]}], "note_on_the_runs": "A run of rough relaxations has up to four, with the time of all and the steps of the longest.", "run_times": ["rough r²SCAN relaxations of a search, in our DFT code, 5 runs (168 atoms): 488 to 997 s each on 4 vCPUs (AMD EPYC, Intel Xeon).", "rough r²SCAN bands, with their saddles and descents, in our DFT code, 12 runs (168 atoms): 312 to 2,485 s each on 4 vCPUs (AMD EPYC, Intel Xeon).", "r²SCAN saddle search and single point, in our DFT code (168 atoms): 388 s on 8 vCPUs (Intel Xeon).", "single points in HSE06, DD-PBE0, HISS, with the search for lower states, in our DFT code, 2 runs (168 atoms): 50 to 66 s each on one H100.", "HSE06 saddle search and single point, in our DFT code (168 atoms): 29 s on one H100.", "r²SCAN relaxation and single point, in our DFT code (168 atoms): 185 s on 8 vCPUs (AMD EPYC).", "HSE06 relaxation and single point, in our DFT code (168 atoms): 23 s on one H100.", "the whole cell's rough r²SCAN force constants, by finite differences, in our DFT code, 2 runs (168 atoms): 216 to 220 s each on one H100."]}